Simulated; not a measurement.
{"property": "energy of slip along a plane", "host": "ZnSe", "host_structure": "zinc-blende", "slip": "slip by 1/2[1 -1 0] on (1 1 0)", "series": ["The slip by 1/2[1 -1 0] on (1 1 0) in zinc-blende crystals", "Slip in zinc-blende ZnSe"], "definition": "It's the generalised stacking-fault energy: the excess over the perfect crystal, for each unit of area, as the crystal above a plane slips on that below. Its highest value is the unstable fault energy, and isn't a dislocation's Peierls barrier. On the straight path the atoms and the cell relax only along the normal. Its second half mirrors its first. On the free path they also relax sideways, at right angles to the vector. No atom relaxes along the vector, and the plane keeps its smallest cell, so a lower route may exist.", "method": "r²SCAN, with plane waves and PAW, in a leaning periodic cell of 22 atoms with no vacuum, and one slip plane in its 22 Å. The learned potential PET-MAD mapped 165 shifts, up to 1.4 Å to either side of the straight path. Its lowest route gave the free path's starts. The plane waves faded out smoothly about a cutoff of 450 eV, with Gaussian smearing of 0.05 eV, and energies are taken to zero width. It was relaxed on 7×5×1 (generalised) k-points, and its energy is on 12×8×1. The DFT code's search for lower electronic states ran on each final structure, and included magnetic ones. HSE06, PBEsol and LDA repeated the highest points as single points on r²SCAN's structures, at 300, 300 and 300 eV. The structures were scaled by 0.994 for PBEsol and 0.983 for LDA, which brings the pure host to that functional's own volume. HSE06 took the coarser mesh, and its energies add r²SCAN's change from that to the finer one. There is no spin–orbit coupling, and no vibration or temperature. Neighbours are listed out to 2.99 Å, or to 1.22 times the nearest one's distance if that is more.", "known_errors": "The energy of slip hasn't been checked against measurements. Cells half as long again moved six curves' tops by 0.3% on average. A search on a wider grid, with about four times the points, found no lower unbroken path for any of 20 curves drawn at random.", "doubts": ["Some of these results are doubtful; see the notes after them."], "geometry_r2SCAN": {"vector_in_the_printed_cells_ang": [4.007, 0.0, 0.0], "its_length_ang": 4.007, "gap_between_the_atomic_planes_ang": 2.003}, "straight_path": {"highest_energy_mJ_per_m2": {"r2SCAN": 993, "HSE06": 969, "PBEsol": 954, "LDA": 1032}, "agreement": "The methods agree on the sign. They span 78, or 8% of their mean size.", "its_share_of_the_vector": 0.5, "steepest_slope_r2SCAN_GPa": 8.75, "curve_r2SCAN": {"share_of_the_vector": [0.071, 0.143, 0.214, 0.286, 0.357, 0.429, 0.5], "energy_mJ_per_m2": [28.8, 125, 286, 507, 753, 935, 993], "restoring_stress_GPa": [2.22, 4.5, 6.76, 8.5, 8.11, 4.21, 0.0], "expansion_along_the_normal_ang": [-0.01, -0.04, -0.09, -0.13, -0.11, 0.04, 0.15], "gap_on_the_mesh_eV": [2.36, 2.33, 2.28, 2.15, 1.95, 1.85, 1.87], "shortest_distance_across_the_plane_ang": ["Se–Zn 2.46", "Zn–Se 2.49", "Se–Zn 2.53", "Se–Zn 2.62", "Se–Zn 2.79", "Zn–Se 3.07", "Zn–Se 3.32"]}, "at_the_highest_point_r2SCAN": {"on_the_coarser_mesh_mJ_per_m2": 994, "nearest_inequivalent_atoms": [{"element": "Zn", "height_ang": -1.32, "neighbours_ang": "1 Se at 2.365, 2 Se at 2.462", "bader_charge_e": 0.84}, {"element": "Se", "height_ang": -1.12, "neighbours_ang": "1 Zn at 2.443, 2 Zn at 2.462", "bader_charge_e": -0.85}, {"element": "Se", "height_ang": 0.92, "neighbours_ang": "1 Zn at 2.443, 2 Zn at 2.462", "bader_charge_e": -0.85}, {"element": "Zn", "height_ang": 1.12, "neighbours_ang": "1 Se at 2.365, 2 Se at 2.462", "bader_charge_e": 0.84}, {"element": "Zn", "height_ang": 2.91, "neighbours_ang": "1 Se at 2.443, 2 Se at 2.456, 1 Se at 2.500", "bader_charge_e": 0.83}, {"element": "Se", "height_ang": 3.01, "neighbours_ang": "1 Zn at 2.365, 3 Zn at 2.456", "bader_charge_e": -0.82}], "cell_ang": [[4.007, 0.0, 0.0], [0.0, 5.667, 0.0], [0.0, -2.833, 22.19]], "atoms_ang": ["Zn 2.003 2.833 0.912", "Se 0.000 4.250 0.922", "Zn 0.000 0.000 2.939", "Se 2.003 1.417 2.913", "Zn 2.003 2.833 4.892", "Se 0.000 4.250 4.942", "Zn 0.000 0.000 7.001", "Se 2.003 1.417 6.898", "Zn 2.003 2.833 8.792", "Se 0.000 4.250 8.992", "Zn 2.003 0.000 11.228", "Se 0.000 1.417 11.029", "Zn 0.000 2.833 13.019", "Se 2.003 -1.417 13.123", "Zn 2.003 0.000 15.129", "Se 0.000 1.417 15.079", "Zn 0.000 2.833 17.082", "Se 2.003 -1.417 17.108", "Zn 2.003 0.000 19.109", "Se 0.000 1.417 19.098", "Zn 0.000 2.833 21.106", "Se 2.003 -1.417 21.106"]}}, "free_path": {"highest_energy_mJ_per_m2": {"r2SCAN": 775, "HSE06": 716, "PBEsol": 782, "LDA": 910}, "agreement": "The methods agree on the sign. They span 194, or 24% of their mean size.", "its_share_of_the_vector": 0.5, "curve_r2SCAN": {"share_of_the_vector": [0.071, 0.143, 0.214, 0.286, 0.357, 0.39, 0.429, 0.5, 0.571, 0.643, 0.714, 0.786, 0.857, 0.929], "energy_mJ_per_m2": [28.7, 124, 282, 498, 739, 757, 768, 775, 768, 739, 498, 282, 124, 28.7], "restoring_stress_GPa": [2.21, 4.43, 6.6, 8.34, 7.57, 1.03, 0.52, 0.0, -0.52, -7.57, -8.34, -6.6, -4.43, -2.21], "expansion_along_the_normal_ang": [-0.01, -0.03, -0.07, -0.11, -0.08, 0.71, 0.86, 0.94, 0.86, -0.08, -0.11, -0.07, -0.03, -0.01], "move_to_the_side_ang": [0.0, 0.0, 0.0, 0.0, 0.0, 0.01, 0.01, 0.01, 0.01, 0.0, 0.0, 0.0, 0.0, 0.0], "gap_on_the_mesh_eV": [2.36, 2.33, 2.28, 2.15, 1.97, 2.26, 2.26, 2.26, 2.26, 1.97, 2.15, 2.28, 2.33, 2.36], "shortest_distance_across_the_plane_ang": ["Zn–Se 2.46", "Se–Zn 2.48", "Se–Zn 2.52", "Se–Zn 2.59", "Se–Zn 2.82", "Zn–Se 3.76", "Se–Se 3.84", "Se–Se 3.88", "Se–Se 3.84", "Se–Zn 2.82", "Se–Zn 2.59", "Se–Zn 2.52", "Se–Zn 2.48", "Zn–Se 2.46"]}, "at_the_highest_point_r2SCAN": {"on_the_coarser_mesh_mJ_per_m2": 776, "nearest_inequivalent_atoms": [{"element": "Zn", "height_ang": -2.21, "neighbours_ang": "2 Se at 2.385, 1 Se at 2.392", "bader_charge_e": 0.8}, {"element": "Se", "height_ang": -1.63, "neighbours_ang": "2 Zn at 2.385, 1 Zn at 2.427", "bader_charge_e": -0.78}, {"element": "Se", "height_ang": 1.04, "neighbours_ang": "2 Zn at 2.386, 1 Zn at 2.427", "bader_charge_e": -0.78}, {"element": "Zn", "height_ang": 1.63, "neighbours_ang": "2 Se at 2.386, 1 Se at 2.393", "bader_charge_e": 0.8}, {"element": "Zn", "height_ang": 3.09, "neighbours_ang": "1 Se at 2.427, 2 Se at 2.460, 1 Se at 2.491", "bader_charge_e": 0.82}, {"element": "Se", "height_ang": 3.21, "neighbours_ang": "1 Zn at 2.393, 2 Zn at 2.460, 1 Zn at 2.468", "bader_charge_e": -0.83}], "cell_ang": [[4.007, 0.0, 0.0], [0.0, 5.667, 0.0], [0.0, -2.824, 22.982]], "atoms_ang": ["Zn 2.003 2.790 0.482", "Se 0.000 4.206 0.492", "Zn 0.000 -0.050 2.506", "Se 2.003 1.368 2.481", "Zn 2.003 2.793 4.464", "Se 0.000 4.217 4.520", "Zn 0.000 -0.067 6.591", "Se 2.003 1.356 6.471", "Zn 2.003 3.147 8.057", "Se 0.000 4.302 8.642", "Zn 2.003 0.324 11.895", "Se 0.000 1.479 11.308", "Zn 0.000 2.775 13.360", "Se 2.003 -1.469 13.480", "Zn 2.003 -0.032 15.487", "Se 0.000 1.392 15.431", "Zn 0.000 2.792 17.445", "Se 2.003 -1.456 17.471", "Zn 2.003 -0.034 19.469", "Se 0.000 1.382 19.459", "Zn 0.000 2.796 21.467", "Se 2.003 -1.454 21.467"]}}, "perfect_crystal_r2SCAN": {"space_group": "F-43m (216)", "unstrained_cell_to_which_the_indices_refer": {"a_ang": 5.667, "b_ang": 5.667, "c_ang": 5.667, "alpha": 90.0, "beta": 90.0, "gamma": 90.0}, "bulk_modulus_at_fixed_shape_and_sites_GPa": 65, "unstrained_gap_eV": 1.88, "atoms": [{"element": "Zn", "neighbours_ang": "4 Se at 2.454", "bader_charge_e": 0.84}, {"element": "Se", "neighbours_ang": "4 Zn at 2.454", "bader_charge_e": -0.84}]}, "notes_on_the_results": {"doubts": ["The free path has a cusp or a jump between two of its points, so its true top may lie between them."]}, "run_times": ["r²SCAN relaxation of the perfect crystal, in the DFT code (2 atoms): 9 s on 8 vCPUs (AMD EPYC).", "a search of paths of slip on the learned potential PET-MAD (12 atoms): 46 s on 16 vCPUs (AMD EPYC).", "r²SCAN single points of the perfect crystal, in the DFT code (22 atoms): 365 s on 8 vCPUs (Intel Xeon).", "r²SCAN relaxations and single points along a slip, in the DFT code, 4 runs (22 atoms): 299 to 5,289 s each on 16 vCPUs (AMD EPYC 9755, Intel Xeon, Intel Xeon 6975P-C).", "HSE06 single points on r²SCAN's structures, in the DFT code (22 atoms): 475 s on 16 vCPUs (Intel Xeon).", "PBEsol search for the perfect crystal's volume, in the DFT code (2 atoms): 4 s on 8 vCPUs (AMD EPYC).", "PBEsol single points on r²SCAN's structures, in the DFT code (22 atoms): 59 s on 16 vCPUs (AMD EPYC).", "LDA search for the perfect crystal's volume, in the DFT code (2 atoms): 4 s on 8 vCPUs (AMD EPYC).", "LDA single points on r²SCAN's structures, in the DFT code (22 atoms): 156 s on 16 vCPUs (AMD EPYC 9755)."]}